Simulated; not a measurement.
{"material": "P4/mmm TiAl(110) on Pm-3m LaAlO₃(110)", "family": "metals on semiconductors and insulators", "design": {"substrate": "LaAlO3 Pm-3m", "film": "TiAl", "fit": 1}, "method": "One abrupt interface between two stoichiometric slabs in vacuum, at 0 K, with the film strained to the substrate. Indices are on the axes of each space group's standard setting. Each crystal was relaxed beforehand in r²SCAN+rVV10 in VASP. The learned potential PET-MAD ranked its faces and endings, and with D3 chose the arrangement, and but for magnetic metals and some other magnets set the film's thinning and inner displacements and each slab's far face, which DFT holds as they are. r²SCAN+rVV10 in our DFT code (PAW, 480 eV, dipole correction) relaxed up to 6 Å on each side of the interface, and the same atoms of each slab alone, for up to three pairs of endings. The values are those of the pair with the highest work of separation less the cost of its two cuts, which is the potential's less what the bare slabs gain in DFT. Band edges are those of the unstrained bulk crystals in HSE06, plus any spin–orbit shift from r²SCAN in VASP, lined up by the atoms' potentials in each slab's middle, and followed to the interface along any field there.", "check_against_measurements": {"summary": "The barriers were compared with published measurements on 249 pairs, whatever face was measured and with a pair's two barriers related by its measured gap, and were 0.45 eV off for electrons and 0.53 for holes (root mean square), with the largest misses on wide gaps. Their differences between two substrates under one metal beat predicting none, though for electrons only narrowly without the gaps of over 5 eV, but those between two metals on one substrate didn't: they were 0.44 eV off against 0.38, though 70% of those measured at 0.2 eV or more had the right sign. The works were compared with those of 62 pairs, mostly from liquid drops on ceramics or glass and then raised by 28% (the median by which the solid metals' calculated surface energies exceed their liquids' measured surface tensions), and were 0.76 J/m² too high on average, most of all on nitrides, SiC and diamond, and their differences were worse than predicting none (1.04 against 0.54 J/m²). The dipole is unchecked. Where two metals' barriers were calculated to differ by 0.65 eV or more, the measured difference was typically a third of that, so a ranking of metals is the calculation's, and may not hold in real contacts. The 25 electron barriers that were calculated at 0.6 eV or less, with 1.5 eV or more for holes, were 0.5 eV too low on average. About a fifth of the library was added after this comparison: most of its magnets, ordered alloys and semimetals, every crystal of over 24 atoms, and those with Pr, Nd or a noble gas. Eleven electron barriers with those metals, seven of them Cr's, were then 0.77 eV off, or 0.43 without Cr on BN, which was 2.2 eV too low. Three more were stopped unfinished.", "properties": {"electron barrier": {"bar": "missed, with an error in a change of substrate of 0.63 eV, against a bar of 0.40 and 1.31 for predicting no change", "least_change_taken_as_resolved": "0.65 eV"}, "hole barrier": {"bar": "missed, with an error in a change of substrate of 0.80 eV, against a bar of 0.40 and 1.71 for predicting no change", "least_change_taken_as_resolved": "0.8 eV"}}, "failed": {"a barrier's change between two metals on one substrate": "an error of 0.44 eV, against a bar of 0.40 and 0.38 for predicting no change", "work of separation": "an error in a change of 1.04 J/m², against a bar of 0.45 and 0.54 for predicting no change"}}, "known_limit": "Against measurements of liquid metals on crystals with a gap, this method's works of separation did worse than predicting no change. They are those of ideal, clean faces, and can be many times the measured ones, above all on diamond, SiC and nitrides.", "warnings": ["Nothing tests how far the two crystals would react in time, or whether this interface could be grown. Other faces, endings or oxygen contents can give very different values."], "caution": "Some of these results are doubtful; see the notes after them.", "substrate": {"formula": "LaAlO3", "space_group": "Pm-3m", "lattice_lengths_A": [3.775, 3.775, 3.775], "face": "(110)", "cells_in_the_ending": 1, "outer_planes_before_relaxing": "O, LaAlO at 1.3 Å, O₂ at 2.7 Å (the cut goes through a plane of O₂, and leaves it partly filled, with O)", "on_the_relaxed_bare_face": "each element's outermost atom lies at a depth of 0.0 Å for O, 0.9 Å for La and 1.1 Å for Al", "hse06_gap_eV": 4.87, "r2scan_rvv10_gap_without_spin_orbit_coupling_eV": 4.0, "spin_orbit_coupling_included": true, "bare_ionisation_energy_eV": 7.39, "bare_electron_affinity_eV": 2.52}, "film": {"formula": "TiAl", "space_group": "P4/mmm", "lattice_lengths_A": [2.806, 2.806, 4.061], "face": "(110)", "cells_in_the_ending": 1, "outer_planes_before_relaxing": "TiAl, TiAl at 2.0 Å", "on_the_relaxed_bare_face": "each element's outermost atom lies at a depth of 0.0 Å for Al and 0.0 Å for Ti", "note": "The lattice lengths are the unstrained crystal's, and the bare levels the strained film's.", "bare_work_function_eV": 4.22}, "fit": "4 cells of TiAl(110) on 3 of LaAlO₃(110), with [1-10] along [001], in 60.5 Å² and 153 atoms; the film is strained by −1.4% and −4.9% in the plane and +3.4% along its normal", "values": {"electron_barrier_eV": 0.95, "hole_barrier_eV": 3.92, "work_of_separation_J_per_m2": 1.58, "shortest_distance_across_A": 1.89, "interface_dipole_eV": 0.75}, "standard_errors": {}, "definitions": {"electron_barrier_eV": "The substrate's conduction edge less the Fermi level.", "hole_barrier_eV": "The Fermi level less the substrate's valence edge.", "work_of_separation_J_per_m2": "The energy to part the interface into two relaxed slabs, with the film still strained.", "shortest_distance_across_A": "The shortest distance between an atom of the substrate and one of the film.", "interface_dipole_eV": "How far joining raises the film's levels against the substrate's, from where a common vacuum level puts them."}, "search": ["the learned potential PET-MAD, with D3's dispersion, relaxed 32 placings, and has a work of separation of 1.81 J/m² for this one", "LaAlO₃ ends, before relaxing and in one cell of its face, in O, LaAlO at 1.3 Å, O₂ at 2.7 Å (the cut goes through a plane of O₂, and leaves it partly filled, with O)", "TiAl ends, before relaxing and in one cell of its face, in TiAl, TiAl at 2.0 Å", "TiAl's (110) is (100) on the fcc-like axes that are often used for it"], "other_endings": [], "bonding": "shortest distance across 1.89 Å (Ti–O, the film's atom first); contacts within 1.17 times their covalent radii and 0.7 Å of both atoms' shortest: Ti–O 5.0 per nm² at 1.89–1.96 Å, Al–La 5.0 per nm² at 3.36–3.70 Å, Ti–La 3.3 per nm² at 3.94 Å", "structure": {"cell_A": [[3.775, 0.0, 0.0], [0.0, 16.015, 0.0], [0.0, 0.0, 44.8]], "symbols": "O La Al O O O La Al O O O La Al O O O La Al O O O La Al O O O La Al O O O La Al O O O La Al O O O La Al O O O La Al O O O La Al O O O La Al O O O La Al O O O La Al O O O La Al O O O La Al O O O La Al O O O La Al O O O La Al O O O La Al O O O La Al O O Ti Al Ti Al Ti Al Ti Al Ti Al Ti Al Ti Al Ti Al Ti Al Ti Al Ti Al Ti Al Ti Al Ti Al Ti Al Ti Al Ti Al Ti Al Ti Al Ti Al Ti Al Ti Al Ti Al Ti Al", "substrate_atoms": 105, "positions_from_the_learned_potential_A": [[1.89, 4.32, 7.17], [0.0, 5.28, 8.14], [1.89, 2.82, 8.25], [0.0, 2.53, 8.08], [1.89, 1.28, 9.38], [1.89, 3.9, 9.7], [3.77, 2.65, 10.88], [1.89, 5.34, 10.86], [0.0, 5.36, 10.86], [1.89, 4.06, 12.27], [1.89, 1.38, 12.15], [0.0, 0.0, 13.54], [1.89, 2.67, 13.54], [0.0, 2.67, 13.54], [1.89, 1.33, 14.87], [1.89, 4.0, 14.87], [0.0, 2.67, 16.2], [1.89, 0.0, 16.2], [0.0, 0.0, 16.2], [1.89, 4.0, 17.54], [1.89, 1.33, 17.54], [0.0, 0.0, 18.87], [1.89, 2.67, 18.87], [0.0, 2.67, 18.87], [1.89, 1.38, 20.27], [1.89, 4.04, 20.21], [3.77, 2.68, 21.46], [1.89, 15.99, 21.51], [0.0, 16.01, 21.52], [1.89, 3.94, 22.82], [1.89, 1.15, 23.0], [0.0, 15.92, 24.17], [1.89, 2.62, 24.02], [3.77, 2.52, 24.02], [1.89, 3.68, 25.45], [1.89, 9.66, 7.17], [0.0, 10.61, 8.14], [1.89, 8.16, 8.25], [0.0, 7.87, 8.08], [1.89, 6.62, 9.38], [1.89, 9.23, 9.7], [3.77, 7.99, 10.88], [1.89, 10.68, 10.86], [0.0, 10.7, 10.86], [1.89, 9.4, 12.27], [1.89, 6.72, 12.15], [0.0, 5.34, 13.54], [1.89, 8.01, 13.54], [0.0, 8.01, 13.54], [1.89, 6.67, 14.87], [1.89, 9.34, 14.87], [0.0, 8.01, 16.2], [1.89, 5.34, 16.2], [0.0, 5.34, 16.2], [1.89, 9.34, 17.54], [1.89, 6.67, 17.54], [0.0, 5.34, 18.87], [1.89, 8.01, 18.87], [0.0, 8.01, 18.87], [1.89, 6.72, 20.33], [1.89, 9.36, 20.2], [3.77, 8.01, 21.55], [1.89, 5.35, 21.62], [0.0, 5.38, 21.64], [1.89, 9.25, 22.81], [1.89, 6.52, 23.26], [0.0, 5.18, 24.37], [1.89, 8.12, 24.28], [0.0, 8.03, 24.28], [1.89, 9.76, 25.38], [1.89, 15.0, 7.17], [0.0, 15.95, 8.14], [1.89, 13.5, 8.25], [0.0, 13.21, 8.08], [1.89, 11.96, 9.38], [1.89, 14.57, 9.7], [3.77, 13.32, 10.88], [1.89, 0.0, 10.86], [0.0, 0.02, 10.86], [1.89, 14.74, 12.27], [1.89, 12.06, 12.15], [0.0, 10.68, 13.54], [1.89, 13.35, 13.54], [0.0, 13.35, 13.54], [1.89, 12.01, 14.87], [1.89, 14.68, 14.87], [0.0, 13.35, 16.2], [1.89, 10.68, 16.2], [0.0, 10.68, 16.2], [1.89, 14.68, 17.54], [1.89, 12.01, 17.54], [0.0, 10.68, 18.87], [1.89, 13.35, 18.87], [0.0, 13.35, 18.87], [1.89, 12.04, 20.27], [1.89, 14.71, 20.16], [3.77, 13.34, 21.47], [1.89, 10.66, 21.55], [0.0, 10.68, 21.56], [1.89, 14.6, 22.74], [1.89, 11.91, 23.02], [0.0, 10.68, 24.2], [1.89, 13.4, 24.11], [0.0, 13.29, 24.12], [1.89, 14.79, 25.3], [0.01, 10.7, 37.63], [1.9, 8.69, 37.62], [1.9, 10.7, 35.59], [0.01, 8.7, 35.62], [0.01, 10.7, 33.55], [1.9, 8.7, 33.56], [1.9, 10.73, 31.53], [0.01, 8.74, 31.56], [0.01, 10.68, 29.46], [1.9, 8.73, 29.53], [1.89, 10.49, 27.18], [0.01, 8.57, 27.64], [0.01, 6.69, 37.63], [1.9, 4.69, 37.62], [1.9, 6.69, 35.59], [0.01, 4.69, 35.62], [0.01, 6.69, 33.55], [1.9, 4.69, 33.56], [1.9, 6.71, 31.59], [0.01, 4.66, 31.57], [0.01, 6.72, 29.66], [1.9, 4.67, 29.59], [1.89, 6.67, 27.65], [0.01, 4.82, 27.74], [0.01, 2.69, 37.63], [1.9, 0.69, 37.62], [1.9, 2.69, 35.59], [0.01, 0.69, 35.62], [0.01, 2.69, 33.55], [1.9, 0.69, 33.56], [1.9, 2.66, 31.55], [0.01, 0.66, 31.48], [0.01, 2.71, 29.5], [1.9, 0.71, 29.39], [1.89, 2.98, 27.2], [0.01, 0.84, 27.47], [0.01, 14.7, 37.63], [1.9, 12.7, 37.62], [1.9, 14.7, 35.59], [0.01, 12.7, 35.62], [0.01, 14.7, 33.55], [1.9, 12.7, 33.56], [1.9, 14.69, 31.47], [0.01, 12.71, 31.46], [0.01, 14.69, 29.35], [1.9, 12.67, 29.32], [1.9, 14.77, 27.19], [0.01, 12.55, 27.35]], "relaxed_positions_A": [[1.89, 4.32, 7.17], [0.0, 5.28, 8.14], [1.89, 2.82, 8.25], [0.0, 2.53, 8.08], [1.89, 1.28, 9.38], [1.89, 3.9, 9.7], [3.77, 2.65, 10.88], [1.89, 5.34, 10.86], [0.0, 5.36, 10.86], [1.89, 4.06, 12.27], [1.89, 1.38, 12.15], [0.0, 0.0, 13.54], [1.89, 2.67, 13.54], [0.0, 2.67, 13.54], [1.89, 1.33, 14.87], [1.89, 4.0, 14.87], [0.0, 2.67, 16.2], [1.89, 0.0, 16.2], [0.0, 0.0, 16.2], [1.89, 4.0, 17.54], [1.89, 1.33, 17.54], [0.0, 0.0, 18.87], [1.89, 2.67, 18.87], [0.0, 2.67, 18.87], [1.89, 1.39, 20.26], [1.89, 4.06, 20.17], [3.77, 2.69, 21.5], [1.89, 16.0, 21.52], [-0.0, 16.03, 21.51], [1.89, 3.92, 22.77], [1.89, 1.16, 23.01], [0.0, 15.96, 24.21], [1.89, 2.66, 24.04], [3.77, 2.53, 24.04], [1.89, 3.74, 25.45], [1.89, 9.66, 7.17], [0.0, 10.61, 8.14], [1.89, 8.16, 8.25], [0.0, 7.87, 8.08], [1.89, 6.62, 9.38], [1.89, 9.23, 9.7], [3.77, 7.99, 10.88], [1.89, 10.68, 10.86], [0.0, 10.7, 10.86], [1.89, 9.4, 12.27], [1.89, 6.72, 12.15], [0.0, 5.34, 13.54], [1.89, 8.01, 13.54], [0.0, 8.01, 13.54], [1.89, 6.67, 14.87], [1.89, 9.34, 14.87], [0.0, 8.01, 16.2], [1.89, 5.34, 16.2], [0.0, 5.34, 16.2], [1.89, 9.34, 17.54], [1.89, 6.67, 17.54], [0.0, 5.34, 18.87], [1.89, 8.01, 18.87], [0.0, 8.01, 18.87], [1.89, 6.73, 20.3], [1.89, 9.39, 20.17], [3.77, 7.98, 21.6], [1.89, 5.35, 21.6], [-0.0, 5.37, 21.57], [1.89, 9.25, 22.79], [1.89, 6.55, 23.16], [-0.0, 5.27, 24.43], [1.89, 8.13, 24.29], [0.0, 8.05, 24.22], [1.89, 9.8, 25.37], [1.89, 15.0, 7.17], [0.0, 15.95, 8.14], [1.89, 13.5, 8.25], [0.0, 13.21, 8.08], [1.89, 11.96, 9.38], [1.89, 14.57, 9.7], [3.77, 13.32, 10.88], [1.89, 0.0, 10.86], [0.0, 0.02, 10.86], [1.89, 14.74, 12.27], [1.89, 12.06, 12.15], [0.0, 10.68, 13.54], [1.89, 13.35, 13.54], [0.0, 13.35, 13.54], [1.89, 12.01, 14.87], [1.89, 14.68, 14.87], [0.0, 13.35, 16.2], [1.89, 10.68, 16.2], [0.0, 10.68, 16.2], [1.89, 14.68, 17.54], [1.89, 12.01, 17.54], [0.0, 10.68, 18.87], [1.89, 13.35, 18.87], [0.0, 13.35, 18.87], [1.89, 12.05, 20.26], [1.89, 14.73, 20.14], [3.77, 13.33, 21.5], [1.89, 10.65, 21.54], [-0.0, 10.69, 21.54], [1.89, 14.59, 22.72], [1.89, 11.92, 23.0], [0.0, 10.69, 24.19], [1.89, 13.42, 24.1], [0.0, 13.29, 24.1], [1.89, 14.8, 25.29], [-0.0, 10.7, 37.67], [1.89, 8.69, 37.66], [1.89, 10.7, 35.64], [0.0, 8.69, 35.66], [0.0, 10.7, 33.59], [1.89, 8.69, 33.6], [1.89, 10.74, 31.54], [0.0, 8.74, 31.58], [0.0, 10.68, 29.47], [1.89, 8.71, 29.54], [1.89, 10.46, 27.21], [0.0, 8.54, 27.63], [-0.0, 6.69, 37.67], [1.89, 4.69, 37.66], [1.89, 6.69, 35.64], [0.0, 4.69, 35.66], [0.0, 6.69, 33.59], [1.89, 4.69, 33.6], [1.89, 6.71, 31.63], [0.0, 4.66, 31.59], [0.0, 6.72, 29.69], [1.89, 4.68, 29.6], [1.89, 6.67, 27.59], [0.0, 4.83, 27.76], [-0.0, 2.69, 37.67], [1.89, 0.69, 37.66], [1.89, 2.69, 35.64], [0.0, 0.69, 35.66], [0.0, 2.69, 33.59], [1.89, 0.69, 33.6], [1.89, 2.64, 31.56], [0.0, 0.65, 31.5], [0.0, 2.69, 29.52], [1.89, 0.7, 29.39], [1.89, 3.0, 27.2], [0.0, 0.85, 27.45], [-0.0, 14.7, 37.67], [1.89, 12.7, 37.66], [1.89, 14.7, 35.64], [0.0, 12.7, 35.66], [0.0, 14.7, 33.59], [1.89, 12.7, 33.6], [1.89, 14.69, 31.48], [0.0, 12.71, 31.47], [0.0, 14.7, 29.34], [1.89, 12.68, 29.34], [1.89, 14.76, 27.18], [0.0, 12.58, 27.37]], "largest_force_eV_per_A": 0.037}, "notes_on_the_results": {"warnings": ["LaAlO₃'s bare levels, and so the dipole, are those of its partly filled plane, and may be far from a real surface's. So may the line-up, where the crystals hardly bond."]}, "run_times": ["structure search with the learned potential PET-MAD and D3 (153 atoms): 336 s on 16 vCPUs (AMD EPYC).", "r²SCAN+rVV10 potentials and edges of a bulk crystal in our DFT code (5 atoms): 4 s on 16 vCPUs (AMD EPYC).", "HSE06 band edges of a bulk crystal in our DFT code (5 atoms): 5 s on 16 vCPUs (AMD EPYC).", "r²SCAN+rVV10 relaxation of a slab in our DFT code, 3 runs (48 to 153 atoms): 28 to 736 s each on 16 vCPUs (AMD EPYC).", "r²SCAN+rVV10 single point of a slab in our DFT code, 3 runs (48 to 153 atoms): 19 to 326 s each on 16 vCPUs (AMD EPYC)."]}